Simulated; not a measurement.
{"series": "Slip in zinc-blende GaSb", "what_changes": "the fault or slip", "about": "These values are gathered from the members' own records, and the series may have further members that aren't given here. A pair of members is compared in the methods that have both. The methods disagree on it if two put it in opposite orders, each by more than any stated margin, and it's otherwise too close to tell if one is within that margin. Signs are counted likewise. A percentage is null where the mean size is within the margin. Agreement between methods doesn't show that they're right.", "quantities": [{"quantity": "the highest energy on the straight path, in mJ/m²", "methods_and_checks": ["r²SCAN relaxed a member in the DFT code, with plane waves and PAW, and any other functional is a single point on that structure, scaled to its own volume but for HSE06 and TASK. The energy of slip hasn't been checked against measurements."], "members": [{"member": "slip by 1/2[1 -1 0] on (1 1 0)", "note": "In HSE06 the DFT code warned of gap_may_close. That is a numerical caution on a cell with little or no gap, and not a finding.", "r2SCAN": 1294.0, "HSE06": 1331.0, "PBEsol": 1067.0, "LDA": 1118.0}, {"member": "slip by 1/2[1 -1 0] on (1 1 1), in the glide set", "note": "In HSE06 the DFT code warned of gap_may_close. That is a numerical caution on a cell with little or no gap, and not a finding.", "r2SCAN": 2714.0, "HSE06": 2820.0, "PBEsol": 2534.0, "LDA": 2666.0}, {"member": "slip by 1/2[1 -1 0] on (1 1 1), in the shuffle set", "note": "In HSE06 the DFT code warned of gap_may_close. That is a numerical caution on a cell with little or no gap, and not a finding.", "r2SCAN": 1058.0, "HSE06": 1098.0, "PBEsol": 871.0, "LDA": 910.0}, {"member": "slip by 1/2[1 1 0] on (0 0 1)", "r2SCAN": 1620.0, "HSE06": 1675.0, "PBEsol": 1323.0, "LDA": 1388.0}, {"member": "slip by 1/6[1 1 -2] on (1 1 1), in the glide set", "note": "In HSE06 the DFT code warned of gap_may_close. That is a numerical caution on a cell with little or no gap, and not a finding.", "r2SCAN": 1115.0, "HSE06": 1137.0, "PBEsol": 1056.0, "LDA": 1111.0}, {"member": "slip by 1/6[1 1 -2] on (1 1 1), in the glide set, beside an intrinsic fault, as in twinning", "note": "In HSE06 the DFT code warned of gap_may_close. That is a numerical caution on a cell with little or no gap, and not a finding.", "r2SCAN": 1136.0, "HSE06": 1157.0, "PBEsol": 1075.0, "LDA": 1130.0}], "agreement": {"margin": 5.0, "all methods": {"on_each_member's_sign": {"agree": 6, "disagree": 0}, "on_each_pair's_order": {"agree": 14, "disagree": 1}}, "HSE06 against r2SCAN": {"on_each_member's_sign": {"agree": 6, "disagree": 0}, "on_each_pair's_order": {"agree": 15, "disagree": 0}, "mean_difference": 46.8, "mean_absolute_difference_as_percent_of_the_mean_size": 3.1, "mean_absolute_difference_in_changes_between_members_as_percent_of_their_mean_size": 5.3}, "PBEsol against r2SCAN": {"on_each_member's_sign": {"agree": 6, "disagree": 0}, "on_each_pair's_order": {"agree": 14, "disagree": 1}, "mean_difference": -168.0, "mean_absolute_difference_as_percent_of_the_mean_size": 11.3, "mean_absolute_difference_in_changes_between_members_as_percent_of_their_mean_size": 17.0}, "LDA against r2SCAN": {"on_each_member's_sign": {"agree": 6, "disagree": 0}, "on_each_pair's_order": {"agree": 14, "disagree": 1}, "mean_difference": -102.0, "mean_absolute_difference_as_percent_of_the_mean_size": 6.9, "mean_absolute_difference_in_changes_between_members_as_percent_of_their_mean_size": 17.6}}}, {"quantity": "the highest energy on the path that relaxes sideways, in mJ/m²", "methods_and_checks": ["r²SCAN relaxed a member in the DFT code, with plane waves and PAW, and any other functional is a single point on that structure, scaled to its own volume but for HSE06 and TASK. The energy of slip hasn't been checked against measurements."], "members": [{"member": "slip by 1/2[1 -1 0] on (1 1 0)", "note": "In HSE06 the DFT code warned of gap_may_close. That is a numerical caution on a cell with little or no gap, and not a finding.", "r2SCAN": 1173.0, "HSE06": 1212.0, "PBEsol": 866.0, "LDA": 915.0}, {"member": "slip by 1/2[1 -1 0] on (1 1 1), in the glide set", "note": "In HSE06 the DFT code warned of gap_may_close. That is a numerical caution on a cell with little or no gap, and not a finding.", "r2SCAN": 1114.0, "HSE06": 1137.0, "PBEsol": 1056.0, "LDA": 1111.0}, {"member": "slip by 1/2[1 -1 0] on (1 1 1), in the shuffle set", "note": "In HSE06 the DFT code warned of gap_may_close. That is a numerical caution on a cell with little or no gap, and not a finding.", "r2SCAN": 981.0, "HSE06": 1028.0, "PBEsol": 782.0, "LDA": 814.0}], "agreement": {"margin": 5.0, "all methods": {"on_each_member's_sign": {"agree": 3, "disagree": 0}, "on_each_pair's_order": {"agree": 2, "disagree": 1}}, "HSE06 against r2SCAN": {"on_each_member's_sign": {"agree": 3, "disagree": 0}, "on_each_pair's_order": {"agree": 3, "disagree": 0}, "mean_difference": 36.3, "mean_absolute_difference_as_percent_of_the_mean_size": 3.3, "mean_absolute_difference_in_changes_between_members_as_percent_of_their_mean_size": 12.5}, "PBEsol against r2SCAN": {"on_each_member's_sign": {"agree": 3, "disagree": 0}, "on_each_pair's_order": {"agree": 2, "disagree": 1}, "mean_difference": -188.0, "mean_absolute_difference_as_percent_of_the_mean_size": 17.3, "mean_absolute_difference_in_changes_between_members_as_percent_of_their_mean_size": 129.7}, "LDA against r2SCAN": {"on_each_member's_sign": {"agree": 3, "disagree": 0}, "on_each_pair's_order": {"agree": 2, "disagree": 1}, "mean_difference": -143.0, "mean_absolute_difference_as_percent_of_the_mean_size": 13.1, "mean_absolute_difference_in_changes_between_members_as_percent_of_their_mean_size": 132.8}}}]}